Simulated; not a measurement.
{"formula": "RaAg2GeSe4", "space_group": "I222", "property": "effective masses", "method": {"name": "r²SCAN+rVV10 without spin–orbit coupling or phonons, as the bare bands' conductivity masses, averaged over each edge's carriers at 300 K", "program": "The DFT code and BoltzTraP2 26.3.1"}, "notes": ["A carrier's mass is the harmonic mean over directions.", "The distance to the next band is the least at one k-point, among the states within 0.1 eV of the edge.", "Coordinates of k are in the reciprocal axes of the conventional cell.", "The remaining notes are on the crystal's structure and ground state.", "Nearly all the compounds of Ra from which the hull is built are copies of like elements' compounds, so a missing competing phase is likelier than usual.", "r²SCAN+rVV10 puts Cu's and Ag's filled d levels too high, so such a compound's gap is typically 0.6 to 1.1 eV too narrow, and can close."], "caution": "Some of these results are doubtful; see the notes after them.", "structure": {"cell": {"a": 7.008, "b": 7.414, "c": 8.42}, "sites": [["Ag", "4i", 0, 0, 0.3184], ["Ra", "2b", 0.5, 0, 0], ["Ge", "2d", 0, 0.5, 0], ["Se", "8k", 0.1928, 0.3117, 0.8401]], "relaxed_in": "r²SCAN+rVV10", "starting_structure": "a guess, made by putting other elements into another crystal's structure, with its cell estimated from like compounds, by learned potentials and a fit to DFT's volumes"}, "values": {"electron_mass_mₑ": 0.42, "electron_masses_by_direction_mₑ": {"along c": 0.39, "along a": 0.4, "along b": 0.49}, "electron_density_of_states_mass_mₑ": 0.49, "effective_density_of_conduction_states_at_300_K_per_cm3": 8.5e+18, "conduction_bottom_at": "zone-boundary point k = (0, 0, 1)", "distance_to_the_next_conduction_band_eV": 1.75, "hole_mass_mₑ": 0.4, "hole_masses_by_direction_mₑ": {"along b": 0.33, "along a": 0.37, "along c": 0.57}, "hole_density_of_states_mass_mₑ": 0.4, "effective_density_of_valence_states_at_300_K_per_cm3": 6.3e+18, "valence_top_at": "zone-boundary point k = (0, 0, 1)", "distance_to_the_next_valence_band_eV": 1.5}, "ground_state": {"method": "r²SCAN+rVV10", "program": "dft", "energy_above_hull_meV_per_atom": 0, "magnetic_order": "none"}, "notes_on_the_results": {"notes": ["The gap of these bands, 0.56 eV, is well under HSE06's with spin–orbit coupling, 1.10, so their edges may be other states than the real ones, or have other shapes."], "on_the_method": {"known_error": "These bands' gap is far from HSE06's, which our tests don't cover, and a light band's mass can then be off by a factor of two or more."}}, "run_times": {"this_property": ["r²SCAN+rVV10 single point with band energies (8 atoms, 108 k-points, bands at 51 k-points): 1.8 min on 4 vCPUs (Intel Xeon).", "r²SCAN+rVV10 single point with band energies, 5 runs (8 atoms, 108 k-points): from 34 s (bands at 149 k-points) to 74 s (bands at 320 k-points) on 16 vCPUs (Intel Xeon), summing to 4.4 min.", "BoltzTraP2, band interpolation and Boltzmann transport (8 atoms, 2 bands, 443 irreducible k-points): 11 s on 4 vCPUs (AMD EPYC).", "Together these used 79 vCPU-minutes."]}}